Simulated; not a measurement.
{"material": "P-6m2 NbN(10-10) on R-3m KPrS₂(10-14)", "family": "metals on semiconductors and insulators", "design": {"substrate": "KPrS2", "film": "NbN P-6m2", "fit": 1}, "method": "One abrupt interface between two stoichiometric slabs in vacuum, at 0 K, with the film strained to the substrate. Indices are on the axes of each space group's standard setting. Each crystal was relaxed beforehand in r²SCAN+rVV10 in VASP. The learned potential PET-MAD ranked its faces and endings, and with D3 chose the arrangement, and but for magnetic metals and some other magnets set the film's thinning and inner displacements and each slab's far face, which DFT holds as they are. r²SCAN+rVV10 in our DFT code (PAW, 480 eV, dipole correction) relaxed up to 6 Å on each side of the interface, and the same atoms of each slab alone, for up to three pairs of endings. The values are those of the pair with the highest work of separation less the cost of its two cuts, which is the potential's less what the bare slabs gain in DFT. Band edges are those of the unstrained bulk crystals in HSE06, plus any spin–orbit shift from r²SCAN in VASP, lined up by the atoms' potentials in each slab's middle, and followed to the interface along any field there.", "check_against_measurements": {"summary": "The barriers were compared with published measurements on 249 pairs, whatever face was measured and with a pair's two barriers related by its measured gap, and were 0.45 eV off for electrons and 0.53 for holes (root mean square), with the largest misses on wide gaps. Their differences between two substrates under one metal beat predicting none, though for electrons only narrowly without the gaps of over 5 eV, but those between two metals on one substrate didn't: they were 0.44 eV off against 0.38, though 70% of those measured at 0.2 eV or more had the right sign. The works were compared with those of 62 pairs, mostly from liquid drops on ceramics or glass and then raised by 28% (the median by which the solid metals' calculated surface energies exceed their liquids' measured surface tensions), and were 0.76 J/m² too high on average, most of all on nitrides, SiC and diamond, and their differences were worse than predicting none (1.04 against 0.54 J/m²). The dipole is unchecked. Where two metals' barriers were calculated to differ by 0.65 eV or more, the measured difference was typically a third of that, so a ranking of metals is the calculation's, and may not hold in real contacts. The 25 electron barriers that were calculated at 0.6 eV or less, with 1.5 eV or more for holes, were 0.5 eV too low on average. About a fifth of the library was added after this comparison: most of its magnets, ordered alloys and semimetals, every crystal of over 24 atoms, and those with Pr, Nd or a noble gas. Eleven electron barriers with those metals, seven of them Cr's, were then 0.77 eV off, or 0.43 without Cr on BN, which was 2.2 eV too low. Three more were stopped unfinished.", "properties": {"electron barrier": {"bar": "missed, with an error in a change of substrate of 0.63 eV, against a bar of 0.40 and 1.31 for predicting no change", "least_change_taken_as_resolved": "0.65 eV"}, "hole barrier": {"bar": "missed, with an error in a change of substrate of 0.80 eV, against a bar of 0.40 and 1.71 for predicting no change", "least_change_taken_as_resolved": "0.8 eV"}}, "failed": {"a barrier's change between two metals on one substrate": "an error of 0.44 eV, against a bar of 0.40 and 0.38 for predicting no change", "work of separation": "an error in a change of 1.04 J/m², against a bar of 0.45 and 0.54 for predicting no change"}}, "warnings": ["The 4f electrons of Pr are held in the core, as for a trivalent atom, by pslibrary's PAW files with an added f projector that was set by agreement with VASP.", "In real KPrS₂, 4f levels can lie inside this gap, which may then be narrower, and neither code has them.", "Nothing tests how far the two crystals would react in time, or whether this interface could be grown. Other faces, endings or oxygen contents can give very different values."], "caution": "Some of these results are doubtful; see the notes after them.", "substrate": {"formula": "KPrS2", "space_group": "R-3m", "lattice_lengths_A": [4.207, 4.207, 21.896], "face": "(10-14)", "cells_in_the_ending": 1, "outer_planes_before_relaxing": "KPrS, S at 0.3 Å", "on_the_relaxed_bare_face": "each element's outermost atom lies at a depth of 0.0 Å for S, 0.0 Å for K and 0.3 Å for Pr", "hse06_gap_eV": 3.08, "r2scan_rvv10_gap_without_spin_orbit_coupling_eV": 2.54, "spin_orbit_coupling_included": true, "bare_ionisation_energy_eV": 5.39, "bare_electron_affinity_eV": 2.32}, "film": {"formula": "NbN", "space_group": "P-6m2", "lattice_lengths_A": [2.948, 2.948, 2.873], "face": "(10-10)", "cells_in_the_ending": 1, "outer_planes_before_relaxing": "N, Nb at 0.9 Å, N at 2.6 Å", "on_the_relaxed_bare_face": "each element's outermost atom lies at a depth of 0.0 Å for N and 0.6 Å for Nb", "note": "The lattice lengths are the unstrained crystal's, and the bare levels the strained film's.", "bare_work_function_eV": 5.64}, "fit": "9 cells of NbN(10-10) on 2 of KPrS₂(10-14), with [0001] along [1-210], in 73.8 Å² and 138 atoms; the film is strained by −0.9% and −2.4% in the plane and +0.9% along its normal", "values": {"electron_barrier_eV": 1.69, "hole_barrier_eV": 1.39, "work_of_separation_J_per_m2": 0.76, "shortest_distance_across_A": 2.35, "interface_dipole_eV": 1.63}, "standard_errors": {}, "definitions": {"electron_barrier_eV": "The substrate's conduction edge less the Fermi level.", "hole_barrier_eV": "The Fermi level less the substrate's valence edge.", "work_of_separation_J_per_m2": "The energy to part the interface into two relaxed slabs, with the film still strained.", "shortest_distance_across_A": "The shortest distance between an atom of the substrate and one of the film.", "interface_dipole_eV": "How far joining raises the film's levels against the substrate's, from where a common vacuum level puts them."}, "search": ["the learned potential PET-MAD, with D3's dispersion, relaxed 32 placings, and has a work of separation of 0.72 J/m² for this one", "KPrS₂ ends, before relaxing and in one cell of its face, in KPrS, S at 0.3 Å", "NbN ends, before relaxing and in one cell of its face, in N, Nb at 0.9 Å, N at 2.6 Å", "the potential has no spin, and was given La in place of Pr"], "other_endings": [], "bonding": "shortest distance across 2.35 Å (Nb–S, the film's atom first); contacts within 1.17 times their covalent radii and 0.7 Å of both atoms' shortest: Nb–S 1.4 per nm² at 2.35 Å, N–Pr 2.7 per nm² at 2.82–2.83 Å, N–K 2.7 per nm² at 3.09 Å, Nb–K 2.7 per nm² at 3.59–3.60 Å", "structure": {"cell_A": [[8.415, 0.0, 0.0], [0.0, 8.768, 0.0], [0.0, 0.0, 43.2]], "symbols": "S K Pr S S K Pr S S K Pr S S K Pr S S K Pr S S K Pr S S K Pr S S K Pr S S K Pr S S K Pr S S K Pr S S K Pr S Nb N Nb N Nb N Nb N Nb N Nb N Nb N Nb N Nb N Nb N Nb N Nb N Nb N Nb N Nb N Nb N Nb N Nb N Nb N Nb N Nb N Nb N Nb N Nb N Nb N Nb N Nb N Nb N Nb N Nb N Nb N Nb N Nb N Nb N Nb N Nb N Nb N Nb N Nb N Nb N Nb N Nb N Nb N Nb N Nb N", "substrate_atoms": 48, "positions_from_the_learned_potential_A": [[4.21, 1.02, 7.04], [2.11, 7.36, 7.11], [2.1, 2.86, 7.29], [8.41, 4.88, 7.34], [2.1, 3.03, 10.1], [4.21, 0.63, 10.21], [4.21, 5.05, 10.2], [2.1, 7.01, 10.36], [4.21, 5.13, 13.13], [2.1, 2.71, 13.28], [2.1, 7.09, 13.28], [0.0, 0.29, 13.44], [2.1, 7.15, 16.16], [4.21, 4.73, 16.31], [4.21, 0.35, 16.31], [2.1, 2.31, 16.47], [4.22, 0.42, 19.19], [2.11, 6.78, 19.33], [2.11, 2.43, 19.41], [8.41, 4.39, 19.51], [2.11, 2.53, 22.19], [0.0, 0.1, 22.51], [0.04, 4.54, 22.47], [2.1, 6.42, 22.32], [0.0, 1.02, 7.04], [6.31, 7.36, 7.11], [6.31, 2.86, 7.29], [4.21, 4.88, 7.34], [6.31, 3.03, 10.1], [8.41, 0.63, 10.21], [8.41, 5.05, 10.2], [6.31, 7.01, 10.36], [8.41, 5.13, 13.13], [6.31, 2.71, 13.28], [6.31, 7.09, 13.28], [4.21, 0.29, 13.44], [6.31, 7.15, 16.16], [8.41, 4.73, 16.31], [8.41, 0.35, 16.31], [6.31, 2.31, 16.47], [8.41, 0.42, 19.19], [6.31, 6.79, 19.44], [6.31, 2.43, 19.43], [4.22, 4.38, 19.5], [6.31, 2.58, 22.23], [4.21, 0.1, 22.5], [4.18, 4.54, 22.46], [6.31, 6.39, 22.57], [0.68, 3.14, 36.16], [2.08, 4.6, 35.28], [0.68, 4.6, 33.59], [2.09, 6.06, 32.72], [0.68, 3.14, 31.01], [2.09, 4.6, 30.15], [0.68, 4.6, 28.43], [2.09, 6.05, 27.58], [0.69, 6.07, 25.82], [2.08, 4.58, 25.16], [0.68, 0.21, 36.16], [2.08, 1.67, 35.28], [0.68, 1.68, 33.59], [2.09, 3.14, 32.72], [0.68, 0.22, 31.01], [2.09, 1.68, 30.15], [0.68, 1.68, 28.45], [2.09, 3.14, 27.59], [0.69, 3.12, 25.84], [2.09, 1.65, 25.25], [0.68, 6.06, 36.16], [2.08, 7.52, 35.28], [0.68, 7.52, 33.59], [2.09, 0.22, 32.72], [0.68, 6.06, 31.01], [2.09, 7.52, 30.15], [0.68, 7.51, 28.44], [2.09, 0.21, 27.63], [0.69, 0.21, 25.89], [2.08, 7.55, 25.26], [3.49, 3.14, 36.16], [4.89, 4.6, 35.28], [3.49, 4.6, 33.59], [4.89, 6.06, 32.72], [3.49, 3.14, 31.01], [4.89, 4.6, 30.15], [3.5, 4.6, 28.43], [4.89, 6.05, 27.53], [3.48, 6.07, 25.82], [4.84, 4.57, 25.07], [3.49, 0.21, 36.16], [4.89, 1.67, 35.28], [3.49, 1.68, 33.59], [4.89, 3.14, 32.72], [3.49, 0.22, 31.01], [4.89, 1.68, 30.15], [3.5, 1.68, 28.45], [4.9, 3.14, 27.55], [3.48, 3.12, 25.83], [4.88, 1.65, 25.18], [3.49, 6.06, 36.16], [4.89, 7.52, 35.28], [3.49, 7.52, 33.59], [4.89, 0.22, 32.72], [3.49, 6.06, 31.01], [4.89, 7.52, 30.15], [3.5, 7.51, 28.44], [4.9, 0.21, 27.59], [3.48, 0.21, 25.89], [4.86, 7.57, 25.18], [6.29, 3.14, 36.16], [7.69, 4.6, 35.28], [6.29, 4.6, 33.59], [7.69, 6.06, 32.72], [6.29, 3.14, 31.01], [7.7, 4.6, 30.15], [6.3, 4.6, 28.4], [7.69, 6.05, 27.53], [6.29, 6.08, 25.61], [7.75, 4.57, 25.08], [6.29, 0.21, 36.16], [7.69, 1.67, 35.28], [6.29, 1.68, 33.59], [7.69, 3.14, 32.72], [6.29, 0.22, 31.01], [7.7, 1.68, 30.15], [6.3, 1.68, 28.43], [7.69, 3.14, 27.55], [6.29, 3.11, 25.75], [7.71, 1.65, 25.19], [6.29, 6.06, 36.16], [7.69, 7.52, 35.28], [6.29, 7.52, 33.59], [7.69, 0.22, 32.72], [6.29, 6.06, 31.01], [7.7, 7.52, 30.15], [6.3, 7.5, 28.42], [7.69, 0.21, 27.59], [6.29, 0.22, 25.84], [7.73, 7.57, 25.18]], "relaxed_positions_A": [[4.21, 1.02, 7.04], [2.11, 7.36, 7.11], [2.1, 2.86, 7.29], [8.41, 4.88, 7.34], [2.1, 3.03, 10.1], [4.21, 0.63, 10.21], [4.21, 5.05, 10.2], [2.1, 7.01, 10.36], [4.21, 5.13, 13.13], [2.1, 2.71, 13.28], [2.1, 7.09, 13.28], [0.0, 0.29, 13.44], [2.1, 7.15, 16.16], [4.21, 4.73, 16.31], [4.21, 0.35, 16.31], [2.1, 2.31, 16.47], [4.21, 0.38, 19.2], [2.1, 6.72, 19.31], [2.1, 2.34, 19.32], [8.4, 4.31, 19.52], [2.1, 2.36, 22.16], [0.04, -0.01, 22.46], [0.1, 4.3, 22.38], [2.1, 6.24, 22.33], [0.0, 1.02, 7.04], [6.31, 7.36, 7.11], [6.31, 2.86, 7.29], [4.21, 4.88, 7.34], [6.31, 3.03, 10.1], [8.41, 0.63, 10.21], [8.41, 5.05, 10.2], [6.31, 7.01, 10.36], [8.41, 5.13, 13.13], [6.31, 2.71, 13.28], [6.31, 7.09, 13.28], [4.21, 0.29, 13.44], [6.31, 7.15, 16.16], [8.41, 4.73, 16.31], [8.41, 0.35, 16.31], [6.31, 2.31, 16.47], [8.41, 0.38, 19.2], [6.31, 6.73, 19.28], [6.31, 2.35, 19.38], [4.21, 4.31, 19.52], [6.31, 2.45, 22.2], [4.16, -0.01, 22.46], [4.1, 4.3, 22.38], [6.3, 6.31, 22.39], [0.69, 3.16, 36.27], [2.09, 4.62, 35.39], [0.69, 4.63, 33.7], [2.09, 6.09, 32.84], [0.69, 3.16, 31.12], [2.09, 4.63, 30.26], [0.69, 4.63, 28.56], [2.09, 6.08, 27.7], [0.65, 6.08, 25.98], [2.09, 4.62, 25.33], [0.69, 0.24, 36.27], [2.09, 1.7, 35.39], [0.69, 1.7, 33.7], [2.09, 3.16, 32.84], [0.69, 0.24, 31.12], [2.09, 1.7, 30.26], [0.68, 1.71, 28.55], [2.09, 3.16, 27.7], [0.69, 3.15, 25.95], [2.09, 1.68, 25.4], [0.69, 6.09, 36.27], [2.09, 7.55, 35.39], [0.69, 7.55, 33.7], [2.09, 0.24, 32.84], [0.69, 6.09, 31.12], [2.09, 7.55, 30.26], [0.69, 7.54, 28.57], [2.09, 0.24, 27.72], [0.69, 0.24, 25.99], [2.09, 7.54, 25.39], [3.49, 3.16, 36.27], [4.89, 4.62, 35.39], [3.49, 4.63, 33.7], [4.89, 6.09, 32.84], [3.49, 3.16, 31.12], [4.89, 4.63, 30.26], [3.49, 4.63, 28.56], [4.82, 6.08, 27.75], [3.52, 6.08, 25.98], [4.87, 4.63, 25.07], [3.49, 0.24, 36.27], [4.89, 1.7, 35.39], [3.49, 1.7, 33.7], [4.89, 3.16, 32.84], [3.49, 0.24, 31.12], [4.89, 1.7, 30.26], [3.5, 1.71, 28.55], [4.91, 3.19, 27.64], [3.49, 3.15, 25.95], [4.9, 1.69, 25.27], [3.49, 6.09, 36.27], [4.89, 7.55, 35.39], [3.49, 7.55, 33.7], [4.89, 0.24, 32.84], [3.49, 6.09, 31.12], [4.89, 7.55, 30.26], [3.49, 7.54, 28.56], [4.91, 0.23, 27.68], [3.49, 0.24, 25.99], [4.89, 7.56, 25.21], [6.3, 3.16, 36.27], [7.7, 4.62, 35.39], [6.29, 4.63, 33.7], [7.7, 6.09, 32.84], [6.3, 3.16, 31.12], [7.7, 4.63, 30.26], [6.3, 4.66, 28.51], [7.77, 6.08, 27.75], [6.3, 6.16, 24.73], [7.72, 4.63, 25.08], [6.3, 0.24, 36.27], [7.7, 1.7, 35.39], [6.29, 1.7, 33.7], [7.7, 3.16, 32.84], [6.3, 0.24, 31.12], [7.7, 1.7, 30.26], [6.3, 1.71, 28.52], [7.68, 3.19, 27.64], [6.3, 3.16, 25.86], [7.69, 1.69, 25.27], [6.3, 6.09, 36.27], [7.7, 7.55, 35.39], [6.29, 7.55, 33.7], [7.7, 0.24, 32.84], [6.3, 6.09, 31.12], [7.7, 7.55, 30.26], [6.3, 7.51, 28.53], [7.68, 0.23, 27.68], [6.3, 0.25, 25.93], [7.7, 7.56, 25.21]], "largest_force_eV_per_A": 0.039}, "notes_on_the_results": {"known_limit": "Against measurements of liquid metals on crystals with a gap, this method's works of separation did worse than predicting no change. They are those of ideal, clean faces, and can be many times the measured ones, above all on diamond, SiC and nitrides. ", "warnings": ["The joined cell has rearranged, moving an atom of Nb in NbN by 1.2 Å, and another search could end elsewhere."]}, "run_times": ["structure search with the learned potential PET-MAD and D3 (138 atoms): 182 s on 16 vCPUs (AMD EPYC).", "r²SCAN+rVV10 potentials and edges of a bulk crystal in our DFT code (4 atoms): 5 s on 16 vCPUs (AMD EPYC).", "HSE06 band edges of a bulk crystal in our DFT code (4 atoms): 12 s on 16 vCPUs (AMD EPYC).", "r²SCAN+rVV10 relaxation of a slab in our DFT code, 3 runs (48 to 138 atoms): 42 to 882 s each on 16 vCPUs (AMD EPYC, Intel Xeon).", "r²SCAN+rVV10 single point of a slab in our DFT code, 3 runs (48 to 138 atoms): 39 to 252 s each on 16 vCPUs (AMD EPYC)."]}